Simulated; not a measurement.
{"formula": "BaTa2O6", "space_group": "Pbam", "property": "band gap", "method": {"name": "HSE06, without phonons or spin–orbit coupling, but for the values that name the coupling", "program": "dft", "known_error": "In our tests on 35 oxides of early transition metals to which it gave over 4 eV, HSE06's gap was always wider than the measured one, mostly an edge of absorption, by 1.0 eV on average."}, "notes": ["The change that spin–orbit coupling makes to the gap is from HSE06 made self-consistent with it.", "Coordinates of k are in the reciprocal axes of the conventional cell."], "structure": {"cell": {"a": 6.096, "b": 10.451, "c": 3.916}, "sites": [["Ba", "2a", 0, 0, 0], ["Ta", "4h", 0.0513, 0.3503, 0.5], ["O", "4g", 0.086, 0.3474, 0], ["O", "4h", 0.1186, 0.8026, 0.5], ["O", "4h", 0.196, 0.5359, 0.5]], "relaxed_in": "r²SCAN", "starting_structure": "a guess, made by putting other elements into another crystal's structure, and relaxing or resizing it with learned potentials"}, "values": {"band_gap_eV": 4.47, "gap_type": "indirect", "valence_top_at": "zone-boundary point k = (0, 0, 0.5)", "conduction_bottom_at": "Γ", "least_direct_gap_eV": 5.08, "least_direct_gap_at": "Γ", "band_gap_with_spin_orbit_eV": 4.45, "least_direct_gap_with_spin_orbit_eV": 5.05}, "measured": ["Measured on BaTa2O6 (orthorhombic): band gap 4.1 eV.", "Measured on BaTa2O6 (tetragonal, P4/mbm): band gap 3.8 eV."], "ground_state": {"method": "r²SCAN", "program": "dft", "energy_above_hull_meV_per_atom": 0, "band_gap_eV": 3.47, "band_gap_with_spin_orbit_eV": 3.45, "magnetic_order": "none"}, "run_times": {"this_property": ["HSE06 single point with band energies, 2 runs (18 atoms): 23 s (20 k-points, bands at 1 k-point) and 68 s (30 k-points, bands at 2 k-points) on 16 vCPUs (AMD EPYC).", "HSE06+SOC single point with band energies (18 atoms, 20 k-points, bands at 1 k-point): 2.1 min on 16 vCPUs (AMD EPYC).", "Together these used 57 vCPU-minutes."]}}